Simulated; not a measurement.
{"formula": "NiAl2Cr3S8", "space_group": "R3m", "property": "magnetic ground state among collinear orders", "method": {"name": "r²SCAN", "program": "dft", "known_error": "On insulators without a U in our tests, it told rightly whether a magnet has a net moment or is an antiferromagnet in 124 of 135, missed measured ordered moments by 0.4 μB on average, and gave an order to 9 of 22 that really have none. Its competing phases and elements may have used one too. Put on one zero, their energies agreed within 0.13 meV per atom in nine of ten, but about one magnetic run in fifty ended in another state."}, "notes": ["The moments are spins alone, and a site's is that within a sphere whose radius is about 0.4 of its atom's shortest bond.", "A label such as S1 counts that element's sites, in the structure's order.", "r²SCAN's large moments can open a gap in a chalcogenide or pnictide of Fe, Co or Ni that is really a metal, as FeSe is, though a real gap may also be over twice as wide."], "caution": "Some of these results are doubtful; see the notes after them.", "structure": {"cell": {"a": 6.979, "c": 17.259}, "sites": [["Ni", "3a", 0, 0, 0], ["Al", "3a", 0, 0, 0.252], ["Al", "3a", 0, 0, 0.6303], ["Cr", "9b", 0.174, 0.826, 0.458], ["S", "3a", 0, 0, 0.384], ["S", "3a", 0, 0, 0.8713], ["S", "9b", 0.1585, 0.8415, 0.7108], ["S", "9b", 0.1769, 0.8231, 0.2066]], "relaxed_in": "r²SCAN", "starting_structure": "a guess, made by putting other elements into another crystal's structure, and relaxing or resizing it with learned potentials"}, "values": {"magnetic_order": "antiferromagnetic", "kind_of_order_is_decided_in_this_method": true, "net_moment_μB_per_formula_unit": 0.0, "site_moments_μB": {"Ni": [0.89, -0.89], "Cr": [2.73, -2.73, 2.69, -2.69], "S1": [0.05, -0.05], "S2": [0.05, -0.05], "S3": [0.08, -0.08, 0.02, -0.02], "S4": [0.03, -0.03]}, "list_of_orders": [{"order": "the ground state's order (spins opposed in 2/3 of the Cr–Cr pairs at 3.40 Å, none at 3.59 Å, 2/3 of the Cr–Ni pairs at 4.09 Å and 2/3 at 4.11 Å)", "energy_meV_per_magnetic_atom": -40}, {"order": "Cr opposed to Ni (spins opposed in none of the Cr–Cr pairs at 3.40 Å, none at 3.59 Å, all of the Cr–Ni pairs at 4.09 Å and all at 4.11 Å)", "energy_meV_per_magnetic_atom": -38}, {"order": "spins opposed in none of the Cr–Cr pairs at 3.40 Å, 2/3 at 3.59 Å, all of the Cr–Ni pairs at 4.09 Å and 2/3 at 4.11 Å", "energy_meV_per_magnetic_atom": -37}, {"order": "parallel spins", "energy_meV_per_magnetic_atom": 0}]}, "ground_state": {"method": "r²SCAN", "program": "dft", "energy_above_hull_meV_per_atom": 0}, "notes_on_the_results": {"notes": ["By their coarse meshes of k-points, the list's energies can be several meV off.", "Spins are opposed in 2/3 of the Cr–Cr pairs at 3.34 Å and in none at 3.64 Å. The spins form alternating (012) layers, 1.3 to 2.4 Å apart.", "This is the lowest state found from 19 collinear starts. The list's distances and energies, per Ni or Cr atom, are from rougher runs with fewer k-points, on the structure to which parallel spins first relaxed. With the two compared states relaxed and with the full k-points, this state lies 41 meV per Ni or Cr atom below parallel spins. The list leaves out further states, from −35 up. In the list, the states at −38 and 0 are metals.", "Parallel spins gain 17.9 meV per Ni or Cr atom by a distortion that changes the crystal's symmetry, to which an opposed order led, and the comparison allows for that.", "In its magnetic order, a distortion strains the crystal by up to 1.8% and shifts atoms by up to 0.08 Å, which is averaged out in the structure that is given. Before that averaging, 1/3 of Cr has 6 S at 2.36 to 2.47 Å and 2/3 has 6 S at 2.36 to 2.47 Å."]}}